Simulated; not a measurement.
{"material": "Pnnm CaBr₂(100) on Fd-3m ZnAl₂S₄(100)", "family": "junctions of semiconductors and insulators", "design": {"substrate": "ZnAl2S4", "film": "CaBr2", "fit": 1}, "method": "One abrupt interface between two stoichiometric slabs in vacuum, at 0 K, with the film strained to the substrate. Indices are on the axes of each space group's standard setting. Each crystal was relaxed beforehand in r²SCAN+rVV10 in VASP. The learned potential PET-MAD ranked its faces and endings, and with D3 chose the arrangement, and but for magnetic metals and some other magnets set the film's thinning and inner displacements and each slab's far face, which DFT holds as they are. r²SCAN+rVV10 in our DFT code (PAW, 480 eV, dipole correction) relaxed up to 6 Å on each side of the interface, and the same atoms of each slab alone, for up to three pairs of endings. The values are those of the pair with the highest work of separation less the cost of its two cuts, which is the potential's less what the bare slabs gain in DFT. Band edges are those of the unstrained bulk crystals in HSE06, plus any spin–orbit shift from r²SCAN in VASP, lined up by the atoms' potentials in each slab's middle, and followed to the interface along any field there.", "check_against_measurements": {"summary": "The valence offsets were compared with published measurements on 103 pairs, whatever face was measured, and the conduction offsets on 40, many of them derived from measured gaps. They were 0.91 and 0.93 eV off (root mean square). Half of the valence offsets were within 0.38 eV, but 19 missed by over 1 eV, and the worst by 3.9 eV. Sorted afterwards, those with a face that is said to be made neutral by a partly filled plane, or with a warning of a field, did no better than predicting no change, and those with a gap of over 6 eV were about 1.2 eV off. The work and the dipole are unchecked. About a fifth of the library was added after this comparison: most of its magnets, ordered alloys and semimetals, every crystal of over 24 atoms, and those with Pr, Nd or a noble gas.", "properties": {"valence offset": {"bar": "missed, with a mean error in a change of 0.92 eV, against a bar of 0.35 and 1.76 for predicting no change", "least_change_taken_as_resolved": "0.95 eV"}, "conduction offset": {"bar": "missed, with a mean error in a change of 0.70 eV, against a bar of 0.35 and 1.42 for predicting no change", "least_change_taken_as_resolved": "0.95 eV"}}}, "known_limit": "Our DFT code often warns that a k-mesh, which is shifted off Γ, lacks the crystal's symmetry. For 107 bulk crystals with that warning, the HSE06 gaps were within 0.1 eV of VASP's. Its effect on the slabs is untested.", "warnings": ["Nothing tests how far the two crystals would react in time, or whether this interface could be grown. Other faces, endings or oxygen contents can give very different values."], "caution": "Some of these results are doubtful; see the notes after them.", "substrate": {"formula": "ZnAl2S4", "space_group": "Fd-3m", "lattice_lengths_A": [9.982, 9.982, 9.982], "face": "(100)", "cells_in_the_ending": 1, "outer_planes_before_relaxing": "AlS₂, Zn at 1.3 Å, Al₂S₄ at 2.6 Å (the cut goes through a plane of Al₂S₄, and leaves it partly filled, with AlS₂)", "on_the_relaxed_bare_face": "each element's outermost atom lies at a depth of 0.0 Å for S, 1.0 Å for Al and 1.3 Å for Zn", "hse06_gap_eV": 3.41, "r2scan_rvv10_gap_without_spin_orbit_coupling_eV": 2.87, "spin_orbit_coupling_included": true, "bare_ionisation_energy_eV": 8.14, "bare_electron_affinity_eV": 4.72}, "film": {"formula": "CaBr2", "space_group": "Pnnm", "lattice_lengths_A": [6.596, 6.896, 4.333], "face": "(100)", "cells_in_the_ending": 1, "outer_planes_before_relaxing": "Br, Ca at 1.5 Å, Br at 3.0 Å", "on_the_relaxed_bare_face": "each element's outermost atom lies at a depth of 0.0 Å for Br and 1.8 Å for Ca", "note": "The lattice lengths are the unstrained crystal's, and the bare levels the strained film's.", "hse06_gap_eV": 5.89, "r2scan_rvv10_gap_without_spin_orbit_coupling_eV": 5.06, "spin_orbit_coupling_included": true, "bare_ionisation_energy_eV": 8.61, "bare_electron_affinity_eV": 2.72}, "fit": "5 cells of CaBr₂(100) on 3 of ZnAl₂S₄(100), with [010] along [011], in 149.5 Å² and 258 atoms; the film is strained by +2.4% and −2.3% in the plane and −0.6% along its normal", "values": {"valence_offset_eV": -0.67, "conduction_offset_eV": 1.8, "work_of_separation_J_per_m2": 0.8, "shortest_distance_across_A": 2.41, "interface_dipole_eV": -0.2, "alignment": "straddling (type I), with the lower conduction edge in ZnAl₂S₄ and the higher valence edge in ZnAl₂S₄"}, "standard_errors": {}, "definitions": {"valence_offset_eV": "The film's valence edge less the substrate's.", "conduction_offset_eV": "The film's conduction edge less the substrate's.", "work_of_separation_J_per_m2": "The energy to part the interface into two relaxed slabs, with the film still strained.", "shortest_distance_across_A": "The shortest distance between an atom of the substrate and one of the film.", "interface_dipole_eV": "How far joining raises the film's levels against the substrate's, from where a common vacuum level puts them."}, "search": ["the learned potential PET-MAD, with D3's dispersion, relaxed 32 placings, and has a work of separation of 0.78 J/m² for this one", "ZnAl₂S₄ ends, before relaxing and in one cell of its face, in AlS₂, Zn at 1.3 Å, Al₂S₄ at 2.6 Å (the cut goes through a plane of Al₂S₄, and leaves it partly filled, with AlS₂)", "CaBr₂ ends, before relaxing and in one cell of its face, in Br, Ca at 1.5 Å, Br at 3.0 Å"], "other_endings": [], "bonding": "shortest distance across 2.41 Å (Br–Al, the film's atom first); contacts within 1.17 times their covalent radii and 0.7 Å of both atoms' shortest: Br–Al 3.3 per nm² at 2.41–2.81 Å, Br–Zn 1.3 per nm² at 2.72–2.77 Å, Ca–S 5.4 per nm² at 2.78–3.29 Å", "structure": {"cell_A": [[7.058, 0.0, 0.0], [0.0, 21.175, 0.0], [0.0, 0.0, 53.76]], "symbols": "S Al S Zn S S Al Al S S Zn S S Al Al S S Zn S S Al Al S S Zn S S Al Al S S Zn S S Al Al S S Zn S S Al Al S S Zn S S Al Al S S Zn S Al S S Al S Zn S S Al Al S S Zn S S Al Al S S Zn S S Al Al S S Zn S S Al Al S S Zn S S Al Al S S Zn S S Al Al S S Zn S S Al Al S S Zn S Al S S Al S Zn S S Al Al S S Zn S S Al Al S S Zn S S Al Al S S Zn S S Al Al S S Zn S S Al Al S S Zn S S Al Al S S Zn S S Al Al S S Zn S Al S Br Ca Br Br Ca Br Br Ca Br Br Ca Br Br Ca Br Br Ca Br Br Ca Br Br Ca Br Br Ca Br Br Ca Br Br Ca Br Br Ca Br Br Ca Br Br Ca Br Br Ca Br Br Ca Br Br Ca Br Br Ca Br Br Ca Br Br Ca Br Br Ca Br Br Ca Br Br Ca Br Br Ca Br Br Ca Br Br Ca Br Br Ca Br Br Ca Br Br Ca Br Br Ca Br", "substrate_atoms": 168, "positions_from_the_learned_potential_A": [[6.51, 1.68, 6.55], [5.41, 7.12, 7.43], [4.13, 5.44, 6.99], [6.99, 2.8, 8.41], [1.98, 7.12, 9.25], [5.21, 7.16, 9.68], [3.44, 1.74, 9.84], [3.59, 5.37, 9.25], [5.11, 3.47, 9.64], [1.87, 3.52, 9.5], [0.28, 7.11, 10.78], [3.5, 5.2, 11.86], [3.48, 1.97, 12.1], [1.73, 3.62, 12.01], [5.27, 3.6, 12.02], [0.01, 1.94, 12.12], [7.05, 5.22, 12.1], [3.53, 7.06, 13.27], [5.42, 3.53, 14.43], [1.63, 3.53, 14.43], [-0.0, 5.29, 14.52], [-0.0, 1.76, 14.52], [1.63, 7.06, 14.61], [5.42, 7.06, 14.61], [3.53, 3.53, 15.77], [7.06, 1.63, 16.93], [7.06, 5.42, 16.93], [5.29, 7.06, 17.02], [1.76, 7.06, 17.02], [3.53, 5.42, 17.11], [3.53, 1.63, 17.11], [7.06, 3.53, 18.27], [1.89, 7.06, 19.42], [5.16, 7.06, 19.42], [3.53, 1.76, 19.51], [3.53, 5.29, 19.51], [5.16, 3.53, 19.6], [1.89, 3.53, 19.6], [-0.0, 7.06, 20.76], [3.52, 5.19, 21.93], [3.54, 1.93, 21.92], [1.74, 3.57, 22.05], [5.28, 3.57, 22.03], [7.05, 1.91, 22.1], [7.03, 5.2, 22.19], [3.67, 7.08, 23.3], [5.36, 3.56, 24.46], [1.58, 3.55, 24.48], [6.98, 5.42, 24.71], [6.99, 1.8, 24.48], [1.62, 7.17, 24.49], [5.42, 7.19, 24.76], [3.49, 3.05, 25.75], [0.13, 5.64, 27.1], [1.93, 6.87, 26.69], [3.28, 1.64, 27.54], [6.51, 8.74, 6.55], [5.41, 14.18, 7.43], [4.13, 12.5, 6.99], [6.99, 9.86, 8.41], [1.98, 14.18, 9.25], [5.21, 14.21, 9.68], [3.44, 8.8, 9.84], [3.59, 12.42, 9.25], [5.11, 10.53, 9.64], [1.87, 10.58, 9.5], [0.28, 14.17, 10.78], [3.5, 12.26, 11.86], [3.48, 9.02, 12.1], [1.73, 10.67, 12.01], [5.27, 10.65, 12.02], [0.01, 9.0, 12.12], [7.05, 12.27, 12.1], [3.53, 14.12, 13.27], [5.42, 10.59, 14.43], [1.63, 10.59, 14.43], [-0.0, 12.35, 14.52], [-0.0, 8.82, 14.52], [1.63, 14.12, 14.61], [5.42, 14.12, 14.61], [3.53, 10.59, 15.77], [7.06, 8.69, 16.93], [7.06, 12.48, 16.93], [5.29, 14.12, 17.02], [1.76, 14.12, 17.02], [3.53, 12.48, 17.11], [3.53, 8.69, 17.11], [7.06, 10.59, 18.27], [1.89, 14.12, 19.42], [5.16, 14.12, 19.42], [3.53, 8.82, 19.51], [3.53, 12.35, 19.51], [5.16, 10.59, 19.6], [1.89, 10.59, 19.6], [-0.0, 14.12, 20.76], [3.49, 12.24, 21.91], [3.5, 8.94, 21.91], [1.78, 10.58, 21.97], [5.21, 10.59, 22.0], [7.05, 9.0, 21.96], [0.01, 12.19, 21.96], [3.65, 14.1, 23.28], [5.19, 10.6, 24.32], [1.39, 10.6, 24.57], [6.8, 12.27, 24.22], [6.81, 8.9, 24.22], [1.61, 14.04, 24.53], [5.46, 14.06, 24.69], [1.78, 10.54, 26.87], [2.16, 12.47, 27.95], [2.06, 14.28, 26.74], [2.26, 8.64, 27.95], [6.51, 15.8, 6.55], [5.41, 0.06, 7.43], [4.13, 19.56, 6.99], [6.99, 16.91, 8.41], [1.98, 0.06, 9.25], [5.21, 0.1, 9.68], [3.44, 15.86, 9.84], [3.59, 19.48, 9.25], [5.11, 17.59, 9.64], [1.87, 17.64, 9.5], [0.28, 0.05, 10.78], [3.5, 19.32, 11.86], [3.48, 16.08, 12.1], [1.73, 17.73, 12.01], [5.27, 17.71, 12.02], [0.01, 16.06, 12.12], [7.05, 19.33, 12.1], [3.53, 21.17, 13.27], [5.42, 17.65, 14.43], [1.63, 17.65, 14.43], [-0.0, 19.41, 14.52], [-0.0, 15.88, 14.52], [1.63, 21.17, 14.61], [5.42, 21.17, 14.61], [3.53, 17.65, 15.77], [7.06, 15.75, 16.93], [7.06, 19.54, 16.93], [5.29, 21.17, 17.02], [1.76, 21.17, 17.02], [3.53, 19.54, 17.11], [3.53, 15.75, 17.11], [7.06, 17.65, 18.27], [1.89, 21.17, 19.42], [5.16, 21.17, 19.42], [3.53, 15.88, 19.51], [3.53, 19.41, 19.51], [5.16, 17.65, 19.6], [1.89, 17.65, 19.6], [-0.0, 21.17, 20.76], [3.57, 19.29, 21.94], [3.56, 16.02, 21.95], [1.79, 17.67, 22.03], [5.32, 17.69, 22.02], [0.02, 16.02, 22.04], [0.04, 19.3, 22.17], [3.79, 0.04, 23.24], [5.5, 17.62, 24.48], [1.63, 17.59, 24.45], [0.07, 19.5, 24.68], [7.02, 15.79, 24.36], [1.77, 0.06, 24.53], [5.52, 0.03, 24.73], [3.58, 17.21, 25.62], [0.53, 19.57, 27.09], [2.28, 20.99, 26.73], [3.57, 15.76, 27.32], [2.45, 21.08, 47.21], [2.94, 18.96, 45.46], [4.13, 21.08, 43.84], [0.5, 18.96, 43.91], [6.52, 21.08, 42.24], [5.34, 18.96, 40.72], [1.81, 21.09, 40.48], [3.02, 18.96, 38.96], [4.23, 21.06, 37.44], [0.7, 18.94, 37.2], [6.55, 21.07, 35.68], [5.34, 18.96, 34.16], [1.81, 21.09, 33.92], [2.95, 18.98, 32.44], [4.13, 21.08, 30.9], [0.6, 19.14, 30.68], [6.18, 21.13, 28.93], [3.95, 19.32, 27.45], [2.45, 16.84, 47.21], [2.94, 14.72, 45.46], [4.13, 16.84, 43.84], [0.5, 14.73, 43.91], [6.52, 16.84, 42.24], [5.34, 14.73, 40.72], [1.81, 16.85, 40.48], [3.02, 14.72, 38.96], [4.23, 16.83, 37.44], [0.7, 14.7, 37.2], [6.55, 16.83, 35.68], [5.34, 14.73, 34.16], [1.81, 16.85, 33.92], [3.02, 14.77, 32.37], [4.02, 16.99, 30.74], [0.76, 15.02, 30.62], [1.79, 17.35, 28.81], [7.05, 15.54, 27.24], [2.45, 12.61, 47.21], [2.94, 10.49, 45.46], [4.13, 12.61, 43.84], [0.5, 10.49, 43.91], [6.52, 12.61, 42.24], [5.34, 10.49, 40.72], [1.81, 12.62, 40.48], [3.02, 10.49, 38.96], [4.23, 12.59, 37.44], [0.7, 10.47, 37.2], [6.55, 12.6, 35.68], [5.34, 10.49, 34.16], [1.81, 12.62, 33.92], [3.07, 10.48, 32.37], [4.35, 12.66, 30.93], [0.63, 10.42, 30.89], [6.81, 12.64, 29.33], [5.91, 10.52, 27.63], [2.45, 8.37, 47.21], [2.94, 6.26, 45.46], [4.13, 8.37, 43.84], [0.5, 6.26, 43.91], [6.52, 8.37, 42.24], [5.34, 6.26, 40.72], [1.81, 8.38, 40.48], [3.02, 6.26, 38.96], [4.23, 8.36, 37.44], [0.7, 6.23, 37.2], [6.55, 8.36, 35.68], [5.34, 6.26, 34.16], [1.81, 8.38, 33.92], [3.02, 6.23, 32.35], [4.37, 8.32, 30.9], [0.72, 5.99, 30.62], [6.78, 8.23, 29.12], [3.7, 5.33, 27.23], [2.45, 4.14, 47.21], [2.94, 2.02, 45.46], [4.13, 4.14, 43.84], [0.5, 2.02, 43.91], [6.52, 4.14, 42.24], [5.34, 2.02, 40.72], [1.81, 4.15, 40.48], [3.02, 2.02, 38.96], [4.23, 4.12, 37.44], [0.7, 2.0, 37.2], [6.55, 4.13, 35.68], [5.34, 2.02, 34.16], [1.81, 4.15, 33.92], [2.94, 2.03, 32.4], [3.95, 4.04, 30.68], [0.57, 1.89, 30.65], [1.61, 3.77, 28.76], [6.84, 2.09, 27.13]], "relaxed_positions_A": [[6.51, 1.68, 6.55], [5.41, 7.12, 7.43], [4.13, 5.44, 6.99], [6.99, 2.8, 8.41], [1.98, 7.12, 9.25], [5.21, 7.16, 9.68], [3.44, 1.74, 9.84], [3.59, 5.37, 9.25], [5.11, 3.47, 9.64], [1.87, 3.52, 9.5], [0.28, 7.11, 10.78], [3.5, 5.2, 11.86], [3.48, 1.97, 12.1], [1.73, 3.62, 12.01], [5.27, 3.6, 12.02], [0.01, 1.94, 12.12], [7.05, 5.22, 12.1], [3.53, 7.06, 13.27], [5.42, 3.53, 14.43], [1.63, 3.53, 14.43], [0.0, 5.29, 14.52], [0.0, 1.76, 14.52], [1.63, 7.06, 14.61], [5.42, 7.06, 14.61], [3.53, 3.53, 15.77], [7.06, 1.63, 16.93], [7.06, 5.42, 16.93], [5.29, 7.06, 17.02], [1.76, 7.06, 17.02], [3.53, 5.42, 17.11], [3.53, 1.63, 17.11], [7.06, 3.53, 18.27], [1.89, 7.06, 19.42], [5.16, 7.06, 19.42], [3.53, 1.76, 19.51], [3.53, 5.29, 19.51], [5.16, 3.53, 19.6], [1.89, 3.53, 19.6], [0.0, 7.06, 20.76], [3.52, 5.19, 21.94], [3.54, 1.92, 21.93], [1.74, 3.57, 22.06], [5.29, 3.57, 22.03], [7.06, 1.91, 22.1], [7.03, 5.2, 22.18], [3.65, 7.08, 23.3], [5.37, 3.55, 24.47], [1.58, 3.55, 24.49], [6.97, 5.41, 24.72], [7.0, 1.79, 24.49], [1.61, 7.17, 24.5], [5.42, 7.18, 24.75], [3.49, 3.06, 25.76], [0.12, 5.63, 27.11], [1.92, 6.86, 26.71], [3.29, 1.64, 27.54], [6.51, 8.74, 6.55], [5.41, 14.18, 7.43], [4.13, 12.5, 6.99], [6.99, 9.86, 8.41], [1.98, 14.18, 9.25], [5.21, 14.21, 9.68], [3.44, 8.8, 9.84], [3.59, 12.42, 9.25], [5.11, 10.53, 9.64], [1.87, 10.58, 9.5], [0.28, 14.17, 10.78], [3.5, 12.26, 11.86], [3.48, 9.02, 12.1], [1.73, 10.67, 12.01], [5.27, 10.65, 12.02], [0.01, 9.0, 12.12], [7.05, 12.27, 12.1], [3.53, 14.12, 13.27], [5.42, 10.59, 14.43], [1.63, 10.59, 14.43], [0.0, 12.35, 14.52], [0.0, 8.82, 14.52], [1.63, 14.12, 14.61], [5.42, 14.12, 14.61], [3.53, 10.59, 15.77], [7.06, 8.69, 16.93], [7.06, 12.48, 16.93], [5.29, 14.12, 17.02], [1.76, 14.12, 17.02], [3.53, 12.48, 17.11], [3.53, 8.69, 17.11], [7.06, 10.59, 18.27], [1.89, 14.12, 19.42], [5.16, 14.12, 19.42], [3.53, 8.82, 19.51], [3.53, 12.35, 19.51], [5.16, 10.59, 19.6], [1.89, 10.59, 19.6], [0.0, 14.12, 20.76], [3.48, 12.24, 21.91], [3.49, 8.95, 21.91], [1.77, 10.59, 21.97], [5.22, 10.59, 22.0], [7.05, 9.0, 21.97], [0.0, 12.19, 21.97], [3.64, 14.11, 23.29], [5.2, 10.6, 24.33], [1.39, 10.6, 24.59], [6.81, 12.27, 24.23], [6.81, 8.91, 24.23], [1.6, 14.04, 24.55], [5.46, 14.05, 24.7], [1.69, 10.54, 26.9], [2.12, 12.48, 27.95], [2.05, 14.3, 26.76], [2.24, 8.64, 27.95], [6.51, 15.8, 6.55], [5.41, 0.06, 7.43], [4.13, 19.56, 6.99], [6.99, 16.91, 8.41], [1.98, 0.06, 9.25], [5.21, 0.1, 9.68], [3.44, 15.86, 9.84], [3.59, 19.48, 9.25], [5.11, 17.59, 9.64], [1.87, 17.64, 9.5], [0.28, 0.05, 10.78], [3.5, 19.32, 11.86], [3.48, 16.08, 12.1], [1.73, 17.73, 12.01], [5.27, 17.71, 12.02], [0.01, 16.06, 12.12], [7.05, 19.33, 12.1], [3.53, 21.17, 13.27], [5.42, 17.65, 14.43], [1.63, 17.65, 14.43], [0.0, 19.41, 14.52], [0.0, 15.88, 14.52], [1.63, 21.17, 14.61], [5.42, 21.17, 14.61], [3.53, 17.65, 15.77], [7.06, 15.75, 16.93], [7.06, 19.54, 16.93], [5.29, 21.17, 17.02], [1.76, 21.17, 17.02], [3.53, 19.54, 17.11], [3.53, 15.75, 17.11], [7.06, 17.65, 18.27], [1.89, 21.17, 19.42], [5.16, 21.17, 19.42], [3.53, 15.88, 19.51], [3.53, 19.41, 19.51], [5.16, 17.65, 19.6], [1.89, 17.65, 19.6], [0.0, 21.17, 20.76], [3.56, 19.29, 21.94], [3.55, 16.02, 21.95], [1.78, 17.67, 22.04], [5.32, 17.68, 22.03], [0.01, 16.01, 22.06], [0.04, 19.3, 22.17], [3.78, 0.03, 23.24], [5.5, 17.63, 24.49], [1.63, 17.59, 24.46], [0.07, 19.49, 24.69], [7.01, 15.79, 24.4], [1.77, 0.06, 24.54], [5.52, 0.01, 24.72], [3.57, 17.24, 25.66], [0.53, 19.56, 27.1], [2.26, 21.0, 26.74], [3.57, 15.76, 27.34], [2.45, 21.07, 47.2], [2.94, 18.95, 45.46], [4.13, 21.07, 43.84], [0.5, 18.95, 43.9], [6.52, 21.07, 42.24], [5.34, 18.95, 40.72], [1.81, 21.08, 40.47], [3.02, 18.95, 38.95], [4.23, 21.06, 37.44], [0.7, 18.93, 37.2], [6.55, 21.06, 35.68], [5.34, 18.95, 34.16], [1.81, 21.08, 33.91], [2.96, 18.98, 32.46], [4.11, 21.07, 30.88], [0.59, 19.13, 30.69], [6.18, 21.12, 28.95], [3.94, 19.33, 27.43], [2.45, 16.83, 47.2], [2.94, 14.72, 45.46], [4.13, 16.83, 43.84], [0.5, 14.72, 43.9], [6.52, 16.84, 42.24], [5.34, 14.72, 40.72], [1.81, 16.85, 40.47], [3.02, 14.72, 38.95], [4.23, 16.82, 37.44], [0.7, 14.7, 37.2], [6.55, 16.82, 35.68], [5.34, 14.72, 34.16], [1.81, 16.85, 33.91], [3.03, 14.76, 32.39], [4.04, 16.99, 30.74], [0.76, 15.03, 30.61], [1.79, 17.35, 28.83], [7.04, 15.61, 27.2], [2.45, 12.6, 47.2], [2.94, 10.48, 45.46], [4.13, 12.6, 43.84], [0.5, 10.48, 43.9], [6.52, 12.6, 42.24], [5.34, 10.48, 40.72], [1.81, 12.61, 40.47], [3.02, 10.48, 38.95], [4.23, 12.59, 37.44], [0.7, 10.46, 37.2], [6.55, 12.59, 35.68], [5.34, 10.48, 34.16], [1.81, 12.61, 33.91], [3.08, 10.47, 32.39], [4.33, 12.65, 30.91], [0.64, 10.37, 30.91], [6.82, 12.6, 29.42], [5.94, 10.51, 27.63], [2.45, 8.36, 47.2], [2.94, 6.25, 45.46], [4.13, 8.36, 43.84], [0.5, 6.25, 43.9], [6.52, 8.37, 42.24], [5.34, 6.25, 40.72], [1.81, 8.38, 40.47], [3.02, 6.25, 38.95], [4.23, 8.35, 37.44], [0.7, 6.23, 37.2], [6.55, 8.35, 35.68], [5.34, 6.25, 34.16], [1.81, 8.38, 33.91], [3.03, 6.23, 32.37], [4.38, 8.31, 30.9], [0.73, 5.98, 30.64], [6.78, 8.19, 29.14], [3.7, 5.33, 27.24], [2.45, 4.13, 47.2], [2.94, 2.01, 45.46], [4.13, 4.13, 43.84], [0.5, 2.01, 43.9], [6.52, 4.13, 42.24], [5.34, 2.01, 40.72], [1.81, 4.14, 40.47], [3.02, 2.01, 38.95], [4.23, 4.12, 37.44], [0.7, 1.99, 37.2], [6.55, 4.12, 35.68], [5.34, 2.01, 34.16], [1.81, 4.14, 33.91], [2.95, 2.02, 32.42], [3.97, 4.03, 30.68], [0.57, 1.88, 30.67], [1.61, 3.77, 28.78], [6.87, 2.06, 27.13]], "largest_force_eV_per_A": 0.037}, "notes_on_the_results": {"warnings": ["ZnAl₂S₄'s bare levels, and so the dipole, are those of its partly filled plane, and may be far from a real surface's. So may the line-up, where the crystals hardly bond.", "The joined cell has rearranged, moving an atom of S in ZnAl₂S₄ by 2.4 Å and an atom of Br in CaBr₂ by 5.7 Å, and another search could end elsewhere.", "The crystals have begun to react or mix, and the values include that. These atoms have lost at least half of their shortest bonds to their own crystal, and are bonded to the other: 2 Br of CaBr₂ (from Ca to Al).", "Alone, the slab of ZnAl₂S₄ has rearranged, moving an atom of S by 3.5 Å. Its bare levels are that slab's, and the work is measured against it."]}, "run_times": ["structure search with the learned potential PET-MAD and D3 (258 atoms): 768 s on 16 vCPUs (Intel Xeon).", "r²SCAN+rVV10 potentials and edges of a bulk crystal in our DFT code, 2 runs (6 to 14 atoms): 4 to 11 s each on 16 vCPUs (AMD EPYC, Intel Xeon).", "HSE06 band edges of a bulk crystal in our DFT code, 2 runs (6 to 14 atoms): 7 to 12 s each on 16 vCPUs (AMD EPYC).", "r²SCAN+rVV10 relaxation of a slab in our DFT code, 3 runs (90 to 258 atoms): 111 to 779 s each on 16 vCPUs (Intel Xeon).", "r²SCAN+rVV10 single point of a slab in our DFT code (258 atoms): 339 s on 60 vCPUs (Intel Xeon).", "r²SCAN+rVV10 single point of a slab in our DFT code, 2 runs (90 to 168 atoms): 168 to 242 s each on 16 vCPUs (Intel Xeon)."]}